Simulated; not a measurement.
{"subject": "a clean grain boundary", "material": "TiC (rock salt)", "boundary": "Σ3 (110) twist boundary", "method": "Plane-wave PAW DFT in our DFT code, at 0 K, without vibrations or spin–orbit coupling. The cell is a periodic bicrystal of 112 atoms, with two equivalent boundaries about 14 Å apart. r²SCAN relaxed its atoms (to 0.01 eV/Å, from a shaken start in place of the program's test for saddles) and its third vector, with the other two held at r²SCAN's bulk lattice. The boundary's energy is the bicrystal's excess over the perfect crystal, on the same k-points in the plane. The work of separation is the energy to part one boundary into two faces in 2 times its repeat, so it has no plastic work and no larger reconstruction. The faces are as the cut leaves them, and may keep part of the boundary. They may also be rough, or rebuild within that repeat as they relax. r²SCAN relaxed the faces on a coarser mesh, and their energy is on one as fine as the bicrystal's. The values in PBEsol and RPBE are single points on r²SCAN's structures, scaled evenly to each method's own bulk volume. The bicrystal's mesh has 80 k-points, a Gaussian smearing of 0.15 eV is extrapolated to none, and the smooth cutoff's middle is 450 eV in r²SCAN, 450 eV in PBEsol and 450 eV in RPBE. The search for lower electronic states was on for these energies.", "search": "Potentials only proposed the structures. 3,638 trials, many with annealing, varied the grains' slide and the boundary's number of atoms, in repeats of up to 2 coincidence cells, at the crystal's own composition. Most ran on the learned potential NEP89, and the learned potential PET-MAD ranked the best. The first two searches, which were independent, ended on the same energy. r²SCAN relaxed 4 candidates, and this is the lowest that ended soundly, or the simplest within 0.003 J/m² plus 0.7% of it. The cut is the weakest that the potential found in 729 trials, in the boundary's own repeat and a larger one. It tried flat and wavy cuts, and others from annealing which side each atom goes to, on a fitted count of broken bonds.", "lab_check": "Our energies of conducting compounds' boundaries have no lab check, as we found no usable measurement.", "our_tests": "These are of samples from all our crystals. Of 62 boundaries searched again, about three times as long and from other seeds, 4 fell by 3 to 5% in energy and no other by over 1%. In 30, grains 1.7 times as thick changed the energy by 1.3% on average (at most 6.5%), and the excess volume by 0.03 Å (10% of its mean). Relaxing 13 again, with no symmetry and the program's own tolerances and test for saddles, left 12 within 0.5%, while one grain of the other transformed. On six, VASP's r²SCAN was within 3% of our DFT code's in the work of separation, and in the energy within 4%, or 0.003 J/m² for a twin of 0.02.", "doubts": ["Its work of separation is an upper bound, as a larger repeat or a further search may find a weaker cut."], "geometry": {"disorientation_deg": 60, "lower_grain's_directions": {"x": "[1-12]", "y": "[1-1-1]"}, "r²SCAN_lattice_constants_A": [4.328, 4.328, 4.328], "in_series": ["twist on (110), at 70.5° (the twist angle)"]}, "boundary_energy_J_m2": {"r²SCAN": 2.866, "PBEsol": 2.517, "RPBE": 2.403}, "work_of_separation_J_m2": {"r²SCAN": 3.6, "PBEsol": 4.14, "RPBE": 2.94}, "agreement": "The methods agree on the sign of the boundary's energy, and span 16% of r²SCAN's value. The methods agree on the sign of the work of separation, and span 33% of r²SCAN's value.", "r²SCAN_plain_faces": {"about": "r²SCAN relaxed the perfect crystal's slab, 14 Å thick or more and in its smallest repeat, at the flat cut on this plane that the potential found weakest. Where the grains' planes differ, it's the mean of their two slabs. They weren't rebuilt, and here lie well above the faces that the boundary's own cut leaves. The work to those faces is the work of that cleaving less the boundary's energy.", "work_of_cleaving_the_perfect_crystal_J_m2": 7.81, "work_of_separation_to_those_faces_J_m2": 4.95}, "r²SCAN_form": {"about": "A bond joins unlike atoms within 2.7 Å, so any between like atoms go uncounted. An atom is disturbed if its nearest shells, of twelve or more atoms, lie, as a root mean square, over a tenth of the shortest bond from their places in either grain. A hole's radius is the distance from its middle to the nearest nucleus. Counts are for one boundary.", "excess_volume_A3_per_A2": 0.15, "repeat_in_coincidence_cells": 1, "repeat's_area_A2": 39.7, "the_boundary's_plane_is": "no mirror or glide plane", "disturbed_atoms_per_nm2": 65.4, "net_bonds_missing_per_nm2": 10.1, "bonds_cut_in_separation_per_nm2": 28.9, "shortest_distances_A": {"bicrystal": {"C–C": 1.47, "C–Ti": 1.98, "Ti–Ti": 2.76}, "bulk": {"C–C": 3.06, "C–Ti": 2.16, "Ti–Ti": 3.06}}, "roomiest_hole's_radius_A": {"bicrystal": 1.95, "bulk": 1.87}}, "r²SCAN_sites": {"about": "The 12 most disturbed of the boundary's unlike sites, and then the bulk's.", "columns": ["element", "height_over_the_boundary_A", "in_each_repeat", "bonds", "shortest_bond_A", "mean_bond_A", "voronoi_volume_A3", "bader_charge_e"], "rows": [["C", 0.23, 2, 5, 2.2, 2.25, 7.9, -0.95], ["C", 0.19, 2, 6, 2.11, 2.27, 9.2, -1.44], ["Ti", 0.51, 2, 5, 1.99, 2.2, 11.8, 1.44], ["Ti", 0.2, 2, 6, 2.1, 2.24, 11.7, 1.58], ["C", 1.49, 2, 6, 2.22, 2.36, 10.2, -1.25], ["Ti", 1.99, 2, 6, 2.05, 2.16, 11.2, 1.65], ["C", 1.78, 2, 5, 1.99, 2.16, 10.9, -1.8], ["Ti", 1.93, 2, 6, 2.07, 2.19, 11.0, 1.65], ["C", 1.9, 2, 6, 2.08, 2.13, 9.7, -1.88], ["Ti", 2.04, 2, 5, 1.98, 2.14, 11.0, 1.56], ["C", 3.34, 2, 6, 2.06, 2.15, 10.0, -1.9], ["C", 3.37, 2, 6, 2.05, 2.15, 9.9, -1.86], ["Ti", "bulk", null, 6, 2.16, 2.16, 10.1, 1.79], ["C", "bulk", null, 6, 2.16, 2.16, 10.1, -1.79]]}, "r²SCAN_other_forms": [{"repeat_in_coincidence_cells": 1, "boundary_energy_J_m2": 2.888, "excess_volume_A3_per_A2": 0.32}, {"repeat_in_coincidence_cells": 2, "boundary_energy_J_m2": 2.93, "excess_volume_A3_per_A2": 0.28}], "r²SCAN_structure": {"about": "The relaxed bicrystal, in Cartesian Å. One boundary lies at z = 14.49, and the other at about 0.", "cell": [[5.3, 0.0, 0.0], [0.0, 7.496, 0.0], [1.764, 2.068, 28.865]], "atoms": ["C 0.54 2.44 0.25", "Ti 3.86 3.43 0.25", "C 4.35 5.62 0.28", "Ti 2.21 1.18 0.56", "C 4.86 5.04 1.54", "C 1.27 7.46 1.83", "C 3.13 2.43 1.95", "Ti 1.32 3.67 1.98", "Ti 3.08 6.28 2.04", "Ti 4.94 1.34 2.09", "C 2.21 4.99 3.39", "C 3.98 7.48 3.42", "Ti 0.45 6.27 3.44", "C 0.44 2.52 3.46", "Ti 3.93 3.74 3.48", "Ti 2.25 1.26 3.52", "C 4.86 4.99 4.95", "C 1.32 7.49 4.96", "C 3.09 2.51 4.97", "Ti 3.10 6.24 5.00", "Ti 1.31 3.77 5.00", "Ti 4.88 1.24 5.04", "Ti 0.44 6.24 6.50", "C 2.21 5.00 6.50", "C 3.98 7.50 6.50", "C 0.44 2.50 6.51", "Ti 3.97 3.75 6.51", "Ti 2.21 1.25 6.52", "Ti 3.09 6.24 8.02", "Ti 1.33 3.74 8.03", "C 4.86 5.00 8.03", "C 3.09 2.50 8.04", "C 1.32 7.49 8.04", "Ti 4.86 1.25 8.04", "Ti 5.72 6.25 9.50", "Ti 3.99 3.73 9.53", "Ti 2.20 1.25 9.54", "C 2.21 4.99 9.57", "C 3.98 7.51 9.57", "C 5.74 2.50 9.59", "Ti 3.05 6.24 11.02", "Ti 1.37 3.76 11.06", "C 4.86 4.98 11.08", "Ti 4.85 1.23 11.10", "C 1.32 7.51 11.12", "C 3.09 2.50 11.14", "Ti 5.66 6.16 12.45", "Ti 2.22 1.22 12.50", "Ti 3.98 3.82 12.56", "C 2.17 5.06 12.59", "C 4.04 7.53 12.71", "C 5.74 2.46 13.00", "Ti 3.09 6.31 13.97", "C 0.95 1.88 14.26", "Ti 1.44 4.07 14.29", "C 4.76 5.06 14.29", "C 2.11 8.47 14.68", "Ti 4.09 1.97 14.69", "C 3.60 4.15 14.72", "Ti 5.74 7.22 15.00", "C 3.09 3.58 15.97", "C 1.39 6.00 16.26", "C 4.83 8.47 16.38", "Ti 1.33 2.21 16.41", "Ti 4.87 4.81 16.48", "Ti 3.01 7.37 16.52", "C 5.74 3.53 17.83", "C 3.97 6.02 17.86", "Ti 2.19 4.80 17.87", "C 2.21 8.55 17.89", "Ti 4.02 2.27 17.91", "Ti 5.70 7.29 17.95", "C 3.09 3.53 19.38", "C 1.33 6.02 19.40", "C 4.85 8.54 19.40", "Ti 1.34 2.30 19.44", "Ti 4.85 4.78 19.44", "Ti 3.07 7.28 19.47", "C 3.97 6.03 20.93", "C 5.74 3.54 20.93", "Ti 3.98 2.29 20.94", "Ti 2.20 4.78 20.94", "C 2.21 8.53 20.94", "Ti 5.74 7.28 20.95", "Ti 6.63 2.28 22.45", "C 4.86 8.53 22.47", "Ti 4.86 4.78 22.47", "Ti 3.09 7.27 22.47", "C 3.09 3.53 22.47", "C 6.62 6.03 22.47", "Ti 3.99 2.29 23.93", "Ti 2.21 4.79 23.97", "Ti 5.72 7.26 23.97", "C 2.21 8.52 24.00", "C 5.73 3.54 24.01", "C 3.97 6.04 24.02", "Ti 6.67 2.27 25.45", "Ti 3.05 7.29 25.49", "C 4.85 8.51 25.51", "Ti 4.87 4.76 25.53", "C 3.10 3.55 25.55", "C 6.62 6.03 25.58", "Ti 4.05 2.19 26.88", "Ti 2.19 4.75 26.93", "Ti 5.73 7.35 26.99", "C 2.24 8.59 27.02", "C 5.68 3.57 27.14", "C 3.97 5.99 27.43", "Ti 6.62 2.35 28.41", "C 3.47 5.41 28.69", "Ti 2.98 7.60 28.72", "C 4.95 8.59 28.72"]}, "notes_on_the_results": {"doubts": ["In r²SCAN, PBEsol and RPBE the cleaved cell is spin-polarised."]}, "run_times": ["search for the boundary's low forms, on the learned potential NEP89 (in LAMMPS) and the learned potential PET-MAD, 6 runs: 1,096 to 1,373 s each on 16 vCPUs (AMD EPYC, Intel Xeon).", "r²SCAN relaxation of the bulk, in our DFT code (2 atoms): 14 s on 16 vCPUs (AMD EPYC).", "r²SCAN relaxation of one form of the boundary, with single points of it and of the perfect crystal, in our DFT code, 3 runs (106 to 112 atoms): 330 to 419 s each on 16 vCPUs (AMD EPYC, Intel Xeon).", "r²SCAN relaxation of one form of the boundary, with single points of it and of the perfect crystal, in our DFT code (212 atoms): 463 s on 32 vCPUs (Intel Xeon).", "r²SCAN single points of the bicrystal and the perfect crystal, in our DFT code, 3 runs (106 to 212 atoms): 41 to 67 s each on one H100.", "search for the weakest cut, on the learned potential PET-MAD, 2 runs (112 to 224 atoms): 160 to 246 s each on 16 vCPUs (AMD EPYC).", "r²SCAN relaxation and single point of the cleaved cell, in our DFT code, 3 runs (112 to 224 atoms): 167 to 467 s each on one H100.", "search for the weakest cut, by annealing on broken bonds and then on the learned potential PET-MAD, 2 runs (112 to 224 atoms): 170 to 382 s each on 16 vCPUs (AMD EPYC).", "PBEsol relaxation of the bulk, in our DFT code (2 atoms): 14 s on 16 vCPUs (AMD EPYC).", "PBEsol single points of the bicrystal and the perfect crystal, in our DFT code (112 atoms): 37 s on one H100.", "PBEsol single point of the cleaved cell, in our DFT code (224 atoms): 124 s on one H100.", "RPBE relaxation of the bulk, in our DFT code (2 atoms): 12 s on 16 vCPUs (AMD EPYC).", "RPBE single points of the bicrystal and the perfect crystal, in our DFT code (112 atoms): 27 s on one H100.", "RPBE single point of the cleaved cell, in our DFT code (224 atoms): 125 s on one H100.", "search for the perfect crystal's weakest flat cut, on the learned potential PET-MAD (20 atoms): 34 s on 8 vCPUs (AMD EPYC).", "r²SCAN relaxation and single point of the cleaved cell, in our DFT code (20 atoms): 113 s on 8 vCPUs (Intel Xeon)."]}